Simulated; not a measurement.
{"formula": "Bi2CdF12", "space_group": "P-1", "property": "Bader charges", "method": {"name": "r²SCAN+rVV10, with Bader's analysis of the density", "program": "our DFT code", "known_error": "In our tests on over 100 crystals, our DFT code's and VASP's mean charges of an element differed by 0.01 e in the median, and by about 0.3 e at most, in perchlorates, where our DFT code's match a calculation with all the electrons."}, "notes": ["Sites are numbered by element in the order of the structure's list, and are given only where an element's atoms differ by 0.05 e or more.", "A Bader charge is not an oxidation state: in a salt it's usually smaller, and in an alloy it also counts how the atoms share the space.", "Our own script averages the atoms' charges, and gives any maximum of the density on a bond between two like atoms of a non-metal or metalloid to those atoms.", "The values leave out spin–orbit coupling.", "The remaining notes are on the crystal's structure and ground state.", "The gap of a halide in r²SCAN+rVV10 is typically 25 to 35% too narrow, by our tests."], "structure": {"cell": {"a": 5.048, "b": 5.656, "c": 8.751, "alpha": 104.65, "beta": 90.95, "gamma": 116.13}, "sites": [["Bi", "2i", 0.2263, 0.475, 0.7188], ["Cd", "1a", 0, 0, 0], ["F", "2i", 0.1873, 0.7361, 0.6181], ["F", "2i", 0.2032, 0.7582, 0.2856], ["F", "2i", 0.2184, 0.7298, 0.9328], ["F", "2i", 0.2933, 0.2643, 0.8625], ["F", "2i", 0.2987, 0.2447, 0.5323], ["F", "2i", 0.3238, 0.2801, 0.2184]], "relaxed_in": "r²SCAN+rVV10", "starting_structure": "a guess, made by putting other elements into another crystal's structure, and relaxing or resizing it with learned potentials"}, "values": {"mean_charges_e": {"Bi": 3.01, "Cd": 1.58, "F": -0.63}, "charges_of_unlike_sites_e": {"F1": -0.6, "F2": -0.6, "F3": -0.68, "F4": -0.67, "F5": -0.58, "F6": -0.67}, "mean_basin_volumes_Å3": {"Bi": 11.7, "Cd": 14.1, "F": 14.8}}, "ground_state": {"method": "r²SCAN+rVV10", "program": "our DFT code", "energy_above_hull_meV_per_atom": 0, "magnetic_order": "none"}, "run_times": {"this_property": ["Our DFT code, r²SCAN+rVV10 single point with Bader charges (15 atoms, 192 k-points): 42 s on 16 vCPUs (Intel Xeon)."]}}